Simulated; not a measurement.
{"material": "P-4m2 AlGaAs₂(001) [zincblende (100)] on P4/nmm BaHfN₂(001)", "family": "junctions of semiconductors and insulators", "design": {"substrate": "BaHfN2", "film": "AlGaAs2", "fit": 1}, "method": "One abrupt interface between two stoichiometric slabs in vacuum, at 0 K, with the film strained to the substrate. Indices are on the axes of each space group's standard setting. Each crystal was relaxed beforehand in r²SCAN+rVV10 in VASP. The learned potential PET-MAD ranked its faces and endings, and with D3 chose the arrangement, and but for magnetic metals and some other magnets set the film's thinning and inner displacements and each slab's far face, which DFT holds as they are. r²SCAN+rVV10 in our DFT code (PAW, 480 eV, dipole correction) relaxed up to 6 Å on each side of the interface, and the same atoms of each slab alone, for up to three pairs of endings. The values are those of the pair with the highest work of separation less the cost of its two cuts, which is the potential's less what the bare slabs gain in DFT. A further search with PET-MAD and D3 then tried AlGaAs₂(001) with endings that keep alternate atoms of a plane, as on a chessboard. Its best pair of endings was relaxed in the same way, with its next if that was within 0.5 J/m², unless the potential put them over 1.5 J/m² behind the first search's best. They're ranked against single points of the first search's leading pair on that build, whose relaxed bare substrate they use where they share it. In that ranking the cuts' costs are from the bare slabs' DFT energies, with the potential's allowance for one face of a slab having relaxed more than the other. Any lead of under 0.4 J/m² then counts as a tie, as does one against a further pair that rests on the cost of a slab whose two faces are unlike. Band edges are those of the unstrained bulk crystals in HSE06, plus any spin–orbit shift, lined up by the atoms' potentials in each slab's middle, and followed to the interface along any field there. The spin–orbit shifts of BaHfN₂ and AlGaAs₂ are from r²SCAN in VASP.", "check_against_measurements": {"summary": "The valence offsets were compared with published measurements on 103 pairs, whatever face was measured, and the conduction offsets on 40, many of them derived from measured gaps. They were 0.91 and 0.93 eV off (root mean square). Half of the valence offsets were within 0.38 eV, but 19 missed by over 1 eV, and the worst by 3.9 eV. Sorted afterwards, those with a face that is said to be made neutral by a partly filled plane, or with a warning of a field, did no better than predicting no change, and those with a gap of over 6 eV were about 1.2 eV off. The work and the dipole are unchecked. About a fifth of the library was added after this comparison: most of its magnets, ordered alloys and semimetals, every crystal of over 24 atoms, and those with Pr, Nd or a noble gas.", "properties": {"valence offset": {"bar": "missed, with a mean error in a change of 0.92 eV, against a bar of 0.35 and 1.76 for predicting no change", "least_change_taken_as_resolved": "0.95 eV"}, "conduction offset": {"bar": "missed, with a mean error in a change of 0.70 eV, against a bar of 0.35 and 1.42 for predicting no change", "least_change_taken_as_resolved": "0.95 eV"}}}, "warnings": ["Under this face, AlGaAs₂'s ordered cell has planes with unlike shares of Ga and Al, where a random alloy's are alike. So its bare levels and the values belong to this ordering and ending, and needn't be the alloy's.", "AlGaAs₂ is a small ordered cell, which stands for a crystal whose mixed atoms are usually disordered. Its gap and band edges may differ from a random one's by a few tenths of an eV.", "Nothing tests how far the two crystals would react in time, or whether this interface could be grown. Other faces, endings or oxygen contents can give very different values."], "caution": "Some of these results are doubtful; see the notes after them.", "substrate": {"formula": "BaHfN2", "space_group": "P4/nmm", "lattice_lengths_A": [4.123, 4.123, 8.356], "face": "(001)", "cells_in_the_ending": 1, "outer_planes_before_relaxing": "BaN, Hf at 2.2 Å, N₂ at 2.9 Å", "on_the_relaxed_bare_face": "each element's outermost atom lies at a depth of 0.0 Å for Ba, 0.3 Å for N and 2.2 Å for Hf", "hse06_gap_eV": 2.14, "r2scan_rvv10_gap_without_spin_orbit_coupling_eV": 1.6, "spin_orbit_coupling_included": true, "bare_ionisation_energy_eV": 2.56, "bare_electron_affinity_eV": 0.42}, "film": {"formula": "AlGaAs2", "space_group": "P-4m2", "lattice_lengths_A": [3.996, 3.996, 5.672], "face": "(001)", "cells_in_the_ending": 2, "outer_planes_before_relaxing": "Ga, As₂ at 1.4 Å, Al₂ at 2.8 Å", "on_the_relaxed_bare_face": "each element's outermost atom lies at a depth of 0.0 Å for Ga, 0.1 Å for As and 1.5 Å for Al", "note": "The lattice lengths are the unstrained crystal's, and the bare levels the strained film's.", "hse06_gap_eV": 1.75, "r2scan_rvv10_gap_without_spin_orbit_coupling_eV": 1.46, "spin_orbit_coupling_included": true, "bare_ionisation_energy_eV": 5.35, "bare_electron_affinity_eV": 3.6}, "fit": "2 cells of AlGaAs₂(001) on 2 of BaHfN₂(001), with [110] along [110], in 34.0 Å² and 80 atoms; the film is strained by +3.2% and +3.2% in the plane and −3.1% along its normal", "values": {"valence_offset_eV": 0.54, "conduction_offset_eV": 0.15, "work_of_separation_J_per_m2": 1.35, "shortest_distance_across_A": 1.93, "interface_dipole_eV": null, "alignment": "staggered (type II), with the lower conduction edge in BaHfN₂ and the higher valence edge in AlGaAs₂"}, "standard_errors": {"work_of_separation_J_per_m2": 0.13, "valence_offset_eV": 0.4, "conduction_offset_eV": 0.4, "interface_dipole_eV": null, "shortest_distance_across_A": 0.03}, "definitions": {"valence_offset_eV": "The film's valence edge less the substrate's.", "conduction_offset_eV": "The film's conduction edge less the substrate's.", "work_of_separation_J_per_m2": "The energy to part the interface into two relaxed slabs, with the film still strained.", "shortest_distance_across_A": "The shortest distance between an atom of the substrate and one of the film.", "interface_dipole_eV": "How far joining raises the film's levels against the substrate's, from where a common vacuum level puts them.", "standard_errors": "Rough allowances for tied endings, a field in a slab, charge in r²SCAN's bands or a semimetal's gap on the k-mesh. They aren't statistical, and leave out the method's own error."}, "search": ["the learned potential PET-MAD, with D3's dispersion, relaxed 32 placings in its first search and 30 more in its further one, and has a work of separation of 1.32 J/m² for the reported placing", "BaHfN₂ ends, before relaxing and in one cell of its face, in BaN, Hf at 2.2 Å, N₂ at 2.9 Å", "AlGaAs₂(001) is made neutral by a partly filled outer plane, and ends, before relaxing and in 2 cells of its face, in Ga, As₂ at 1.4 Å, Al₂ at 2.8 Å", "AlGaAs₂'s indices are on its ordered cell's axes, and its (001) is the (100) face of its parent zincblende"], "other_endings": null, "bonding": "shortest distance across 1.93 Å (Ga–N, the film's atom first); contacts within 1.17 times their covalent radii and 0.7 Å of both atoms' shortest: Ga–N 2.9 per nm² at 1.93 Å, As–Ba 11.8 per nm² at 3.37–3.40 Å", "structure": {"cell_A": [[4.123, 4.123, 0.0], [-4.123, 4.123, 0.0], [0.0, 0.0, 60.48]], "symbols": "Ba N Hf N N Hf N Ba Ba N Hf N N Hf N Ba Ba N Hf N N Hf N Ba Ba N Hf N N Hf N Ba Ba N Hf N N Hf N Ba Ba N Hf N N Hf N Ba Ga As As Al Al As As Ga Ga As As Al Al As As Ga Ga As As Al Al As As Ga Ga As As Al Al As As Ga", "substrate_atoms": 48, "positions_from_the_learned_potential_A": [[0.0, 2.06, 7.83], [-2.07, 4.12, 8.18], [-2.06, 4.12, 10.14], [0.0, 8.24, 10.86], [-2.06, 6.18, 10.86], [0.0, 2.06, 11.57], [0.0, 2.06, 13.55], [-2.06, 4.12, 13.77], [0.0, 2.06, 16.3], [-2.06, 4.12, 16.52], [-2.06, 4.12, 18.5], [0.0, 0.0, 19.21], [-2.06, 6.18, 19.21], [0.0, 2.06, 19.93], [0.0, 2.06, 21.91], [-2.06, 4.12, 22.12], [0.0, 2.06, 24.65], [-2.06, 4.12, 24.87], [-2.06, 4.12, 26.85], [0.0, 8.21, 27.56], [-2.03, 6.19, 27.54], [0.01, 2.06, 28.23], [0.09, 2.08, 30.13], [-2.11, 4.15, 30.61], [0.0, 6.18, 7.83], [2.05, 4.12, 8.18], [2.06, 4.12, 10.14], [0.0, 4.12, 10.86], [2.06, 6.18, 10.86], [0.0, 6.18, 11.57], [-0.0, 6.18, 13.55], [2.06, 4.12, 13.77], [-0.0, 6.18, 16.3], [2.06, 4.12, 16.52], [2.06, 4.12, 18.5], [0.0, 4.12, 19.21], [2.06, 6.18, 19.21], [-0.0, 6.18, 19.93], [-0.0, 6.18, 21.91], [2.06, 4.12, 22.12], [-0.0, 6.18, 24.65], [2.06, 4.12, 24.87], [2.06, 4.13, 26.85], [0.0, 4.16, 27.56], [2.03, 6.19, 27.58], [-0.0, 6.19, 28.32], [-0.01, 6.19, 30.38], [1.99, 4.09, 30.61], [-0.04, 2.07, 52.65], [1.79, 6.19, 52.61], [-1.87, 6.19, 52.61], [-2.1, 4.13, 51.17], [2.02, 4.13, 51.16], [-0.04, 4.13, 49.78], [4.08, 4.13, 49.78], [-0.04, 2.07, 48.4], [-0.04, 6.19, 48.4], [2.02, 6.19, 47.02], [2.02, 2.07, 47.02], [-2.11, 4.13, 45.66], [2.02, 4.13, 45.66], [-0.04, 4.13, 44.29], [4.08, 4.13, 44.29], [-0.04, 2.07, 42.91], [-0.04, 6.19, 42.91], [2.02, 6.19, 41.53], [2.02, 2.07, 41.53], [-2.11, 4.13, 40.16], [2.02, 4.13, 40.16], [-0.04, 4.13, 38.79], [4.08, 4.13, 38.79], [-0.05, 2.07, 37.41], [-0.04, 6.19, 37.41], [2.02, 6.19, 36.03], [2.01, 2.06, 36.04], [-2.11, 4.13, 34.68], [2.02, 4.13, 34.68], [-0.05, 3.98, 33.26], [-0.05, 0.15, 33.26], [-0.02, 6.19, 32.31]], "relaxed_positions_A": [[0.0, 2.06, 7.83], [-2.07, 4.12, 8.18], [-2.06, 4.12, 10.14], [0.0, 8.24, 10.86], [-2.06, 6.18, 10.86], [0.0, 2.06, 11.57], [0.0, 2.06, 13.55], [-2.06, 4.12, 13.77], [0.0, 2.06, 16.3], [-2.06, 4.12, 16.52], [-2.06, 4.12, 18.5], [0.0, 0.0, 19.21], [-2.06, 6.18, 19.21], [0.0, 2.06, 19.93], [0.0, 2.06, 21.91], [-2.06, 4.12, 22.12], [0.0, 2.06, 24.65], [-2.06, 4.12, 24.87], [-2.06, 4.12, 26.85], [0.0, 8.21, 27.55], [-2.02, 6.19, 27.54], [0.01, 2.06, 28.22], [0.11, 2.07, 30.12], [-2.12, 4.14, 30.59], [0.0, 6.18, 7.83], [2.05, 4.12, 8.18], [2.06, 4.12, 10.14], [0.0, 4.12, 10.86], [2.06, 6.18, 10.86], [0.0, 6.18, 11.57], [0.0, 6.18, 13.55], [2.06, 4.12, 13.77], [0.0, 6.18, 16.3], [2.06, 4.12, 16.52], [2.06, 4.12, 18.5], [0.0, 4.12, 19.21], [2.06, 6.18, 19.21], [0.0, 6.18, 19.93], [0.0, 6.18, 21.91], [2.06, 4.12, 22.12], [0.0, 6.18, 24.65], [2.06, 4.12, 24.87], [2.06, 4.13, 26.85], [0.0, 4.16, 27.55], [2.03, 6.19, 27.59], [-0.01, 6.19, 28.31], [-0.02, 6.18, 30.37], [1.99, 4.09, 30.59], [-0.04, 2.07, 52.67], [1.79, 6.19, 52.62], [-1.87, 6.19, 52.63], [-2.11, 4.13, 51.18], [2.02, 4.13, 51.17], [-0.05, 4.13, 49.79], [4.08, 4.13, 49.79], [-0.05, 2.07, 48.42], [-0.05, 6.19, 48.42], [2.01, 6.19, 47.04], [2.01, 2.07, 47.04], [-2.11, 4.13, 45.67], [2.01, 4.13, 45.67], [-0.05, 4.13, 44.3], [4.07, 4.13, 44.3], [-0.05, 2.07, 42.92], [-0.05, 6.19, 42.92], [2.01, 6.19, 41.54], [2.01, 2.07, 41.54], [-2.11, 4.13, 40.17], [2.01, 4.13, 40.17], [-0.05, 4.13, 38.81], [4.07, 4.13, 38.81], [-0.05, 2.07, 37.43], [-0.05, 6.19, 37.42], [2.02, 6.19, 36.05], [2.0, 2.07, 36.05], [-2.11, 4.13, 34.69], [2.01, 4.12, 34.69], [-0.05, 3.99, 33.27], [-0.05, 0.14, 33.27], [-0.03, 6.19, 32.3]], "largest_force_eV_per_A": 0.072}, "notes_on_the_results": {"warnings": ["AlGaAs₂'s bare levels, and so the dipole, are those of its partly filled plane, and may be far from a real surface's. So may the line-up, where the crystals hardly bond.", "Alone, the slab of AlGaAs₂ has rearranged, moving an atom of Ga by 1.2 Å. Its bare levels are that slab's, and the work is measured against it.", "Another arrangement ties with the reported one, so its values could have come first."], "why_null": "Values of other_endings and interface_dipole_eV that aren't known to be sound are left out."}, "run_times": ["structure search with the learned potential PET-MAD and D3 (80 atoms): 107 s on 16 vCPUs (Intel Xeon).", "r²SCAN+rVV10 potentials and edges of a bulk crystal in our DFT code, 2 runs (4 to 8 atoms): 6 to 7 s each on 16 vCPUs (AMD EPYC, Intel Xeon).", "HSE06 band edges of a bulk crystal in our DFT code, 2 runs (4 to 8 atoms): 8 to 9 s each on 16 vCPUs (AMD EPYC, Intel Xeon).", "r²SCAN+rVV10 relaxation of a slab in our DFT code, 3 runs (32 to 80 atoms): 51 to 473 s each on 16 vCPUs (Intel Xeon).", "r²SCAN+rVV10 single point of a slab in our DFT code, 3 runs (32 to 80 atoms): 27 to 284 s each on 16 vCPUs (AMD EPYC, Intel Xeon).", "structure search with the learned potential PET-MAD and D3 (80 atoms): 219 s on 16 vCPUs (Intel Xeon).", "r²SCAN+rVV10 single point of a slab in our DFT code, 7 runs (32 to 80 atoms): 24 to 223 s each on 8 vCPUs (AMD EPYC, Intel Xeon).", "potentials and band edges of a bulk crystal in our DFT code, in r²SCAN+rVV10, 2 runs (4 to 8 atoms): 5 to 11 s each on 16 vCPUs (AMD EPYC, Intel Xeon).", "r²SCAN+rVV10 relaxation of a slab in our DFT code, 2 runs (80 atoms): 260 to 808 s each on 16 vCPUs (Intel Xeon).", "r²SCAN+rVV10 relaxation of a slab in our DFT code, 2 runs (32 atoms): 55 s each on 8 vCPUs (AMD EPYC).", "energies of bare slabs, with their faces cut and relaxed, in the learned potential PET-MAD with D3, 2 runs (32 atoms): 26 to 29 s each on 4 vCPUs (Intel Xeon).", "HSE06 band edges of BaHfN₂, at listed points and over the zone, in our DFT code (8 atoms): 14 s on 16 vCPUs (AMD EPYC).", "HSE06 band edges of AlGaAs₂, at listed points and over the zone, in our DFT code (4 atoms): 11 s on 16 vCPUs (AMD EPYC)."]}